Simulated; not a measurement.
{"material": "Fm-3m NiSi₂(111) on P2₁/c Ba₃As₁₄(010)", "family": "metals on semiconductors and insulators", "design": {"substrate": "Ba3As14", "film": "NiSi2", "fit": 1}, "method": "One abrupt interface between two stoichiometric slabs in vacuum, at 0 K, with the film strained to the substrate. Indices are on the axes of each space group's standard setting. Each crystal was relaxed beforehand in r²SCAN+rVV10 in VASP. The learned potential PET-MAD ranked its faces and endings, and with D3 chose the arrangement, and but for magnetic metals and some other magnets set the film's thinning and inner displacements and each slab's far face, which DFT holds as they are. r²SCAN+rVV10 in our DFT code (PAW, 480 eV, dipole correction) relaxed up to 6 Å on each side of the interface, and the same atoms of each slab alone, for up to three pairs of endings. The values are those of the pair with the highest work of separation less the cost of its two cuts, which is the potential's less what the bare slabs gain in DFT. Band edges are those of the unstrained bulk crystals in HSE06, plus any spin–orbit shift from r²SCAN in VASP, lined up by the atoms' potentials in each slab's middle, and followed to the interface along any field there.", "check_against_measurements": {"summary": "The barriers were compared with published measurements on 249 pairs, whatever face was measured and with a pair's two barriers related by its measured gap, and were 0.45 eV off for electrons and 0.53 for holes (root mean square), with the largest misses on wide gaps. Their differences between two substrates under one metal beat predicting none, though for electrons only narrowly without the gaps of over 5 eV, but those between two metals on one substrate didn't: they were 0.44 eV off against 0.38, though 70% of those measured at 0.2 eV or more had the right sign. The works were compared with those of 62 pairs, mostly from liquid drops on ceramics or glass and then raised by 28% (the median by which the solid metals' calculated surface energies exceed their liquids' measured surface tensions), and were 0.76 J/m² too high on average, most of all on nitrides, SiC and diamond, and their differences were worse than predicting none (1.04 against 0.54 J/m²). The dipole is unchecked. Where two metals' barriers were calculated to differ by 0.65 eV or more, the measured difference was typically a third of that, so a ranking of metals is the calculation's, and may not hold in real contacts. The 25 electron barriers that were calculated at 0.6 eV or less, with 1.5 eV or more for holes, were 0.5 eV too low on average. About a fifth of the library was added after this comparison: most of its magnets, ordered alloys and semimetals, every crystal of over 24 atoms, and those with Pr, Nd or a noble gas. Eleven electron barriers with those metals, seven of them Cr's, were then 0.77 eV off, or 0.43 without Cr on BN, which was 2.2 eV too low. Three more were stopped unfinished.", "properties": {"electron barrier": {"bar": "missed, with an error in a change of substrate of 0.63 eV, against a bar of 0.40 and 1.31 for predicting no change", "least_change_taken_as_resolved": "0.65 eV"}, "hole barrier": {"bar": "missed, with an error in a change of substrate of 0.80 eV, against a bar of 0.40 and 1.71 for predicting no change", "least_change_taken_as_resolved": "0.8 eV"}}, "failed": {"a barrier's change between two metals on one substrate": "an error of 0.44 eV, against a bar of 0.40 and 0.38 for predicting no change", "work of separation": "an error in a change of 1.04 J/m², against a bar of 0.45 and 0.54 for predicting no change"}}, "known_limit": "Against measurements of liquid metals on crystals with a gap, this method's works of separation did worse than predicting no change. They are those of ideal, clean faces, and can be many times the measured ones, above all on diamond, SiC and nitrides.", "warnings": ["Only those faces of Ba₃As₁₄ that have small cells were tried, so it may have one of lower energy.", "Nothing tests how far the two crystals would react in time, or whether this interface could be grown. Other faces, endings or oxygen contents can give very different values."], "caution": "Some of these results are doubtful; see the notes after them.", "substrate": {"formula": "Ba3As14", "space_group": "P2_1/c", "lattice_lengths_A": [6.878, 13.681, 12.175], "face": "(010)", "cells_in_the_ending": 1, "outer_planes_before_relaxing": "As, As at 0.8 Å, As at 1.3 Å, BaAs at 1.8 Å (the cut goes through a plane of As₂, and leaves it partly filled, with As)", "on_the_relaxed_bare_face": "each element's outermost atom lies at a depth of 0.0 Å for As and 2.1 Å for Ba", "hse06_gap_eV": 1.76, "r2scan_rvv10_gap_without_spin_orbit_coupling_eV": 1.4, "spin_orbit_coupling_included": true, "bare_ionisation_energy_eV": 5.53, "bare_electron_affinity_eV": 3.77}, "film": {"formula": "NiSi2", "space_group": "Fm-3m", "lattice_lengths_A": [5.375, 5.375, 5.375], "face": "(111)", "cells_in_the_ending": 1, "outer_planes_before_relaxing": "Si, Ni at 0.8 Å, Si at 1.6 Å", "on_the_relaxed_bare_face": "each element's outermost atom lies at a depth of 0.0 Å for Si and 0.7 Å for Ni", "note": "The lattice lengths are the unstrained crystal's, and the bare levels the strained film's.", "bare_work_function_eV": 4.69}, "fit": "11 cells of NiSi₂(111) on 2 of Ba₃As₁₄(010), with [2-31] along [101], in 138.5 Å² and 268 atoms; the film is strained by +2.8% and −2.1% in the plane and −0.1% along its normal", "values": {"electron_barrier_eV": 0.78, "hole_barrier_eV": 0.97, "work_of_separation_J_per_m2": 0.84, "shortest_distance_across_A": 2.36, "interface_dipole_eV": 0.13}, "standard_errors": {}, "definitions": {"electron_barrier_eV": "The substrate's conduction edge less the Fermi level.", "hole_barrier_eV": "The Fermi level less the substrate's valence edge.", "work_of_separation_J_per_m2": "The energy to part the interface into two relaxed slabs, with the film still strained.", "shortest_distance_across_A": "The shortest distance between an atom of the substrate and one of the film.", "interface_dipole_eV": "How far joining raises the film's levels against the substrate's, from where a common vacuum level puts them."}, "search": ["the learned potential PET-MAD, with D3's dispersion, relaxed 32 placings, and has a work of separation of 0.97 J/m² for this one", "Ba₃As₁₄ ends, before relaxing and in one cell of its face, in As, As at 0.8 Å, As at 1.3 Å, BaAs at 1.8 Å (the cut goes through a plane of As₂, and leaves it partly filled, with As)", "NiSi₂ ends, before relaxing and in one cell of its face, in Si, Ni at 0.8 Å, Si at 1.6 Å"], "other_endings": [], "bonding": "shortest distance across 2.36 Å (Si–As, the film's atom first); contacts within 1.17 times their covalent radii and 0.7 Å of both atoms' shortest: Si–As 5.1 per nm² at 2.36–2.65 Å, Ni–As 0.7 per nm² at 2.45 Å, Si–Ba 2.9 per nm² at 3.29–3.47 Å, Ni–Ba 2.2 per nm² at 3.92–3.95 Å", "structure": {"cell_A": [[-0.032, 10.067, 0.0], [-13.756, 0.0, 0.0], [0.0, 0.0, 53.76]], "symbols": "As As As Ba As As As As Ba As As As As Ba As As As As As As Ba As As As As Ba As As As As Ba As As As As As As Ba As As As As Ba As As As As Ba As As As As As As Ba As As As As Ba As As As As Ba As As As As As As Ba As As As As Ba As As As As Ba As As As As As As Ba As As As As Ba As As As As Ba As As As As As As Ba As As As As Ba As As As As Ba As As As As As As Ba As As As As Ba As As As As Ba As As As Si Ni Si Si Ni Si Si Ni Si Si Ni Si Si Ni Si Si Ni Si Si Ni Si Si Ni Si Si Ni Si Si Ni Si Si Ni Si Si Ni Si Si Ni Si Si Ni Si Si Ni Si Si Ni Si Si Ni Si Si Ni Si Si Ni Si Si Ni Si Si Ni Si Si Ni Si Si Ni Si Si Ni Si Si Ni Si Si Ni Si Si Ni Si Si Ni Si Si Ni Si Si Ni Si Si Ni Si Si Ni Si Si Ni Si Si Ni Si Si Ni Si Si Ni Si Si Ni Si Si Ni Si Si Ni Si Si Ni Si Si Ni Si Si Ni Si Si Ni Si Si Ni Si", "substrate_atoms": 136, "positions_from_the_learned_potential_A": [[-5.8, 8.62, 6.82], [-4.13, 7.13, 7.77], [-5.42, 5.11, 8.2], [-5.09, 0.87, 8.98], [-0.61, 8.39, 8.45], [-0.36, 6.11, 9.37], [-3.97, 8.13, 10.02], [-0.8, 1.9, 10.72], [-3.41, 5.04, 10.85], [-6.28, 8.01, 10.67], [-3.02, 1.78, 11.56], [-6.48, 3.76, 11.85], [-6.21, 1.39, 12.7], [-2.14, 8.78, 12.88], [-1.2, 4.77, 13.3], [-2.6, 2.82, 13.74], [-4.33, 6.35, 13.78], [-0.87, 1.32, 14.55], [-6.05, 7.85, 14.59], [-4.66, 9.81, 15.03], [-5.56, 3.75, 15.45], [-2.79, 6.43, 15.63], [-3.08, 8.79, 16.51], [-6.45, 6.8, 16.77], [-2.7, 3.16, 17.54], [-6.88, 0.0, 17.58], [-4.21, 6.9, 17.63], [-0.46, 3.27, 18.4], [-3.83, 1.28, 18.66], [-4.12, 3.64, 19.54], [-1.35, 6.32, 19.72], [-2.25, 0.26, 20.14], [-0.86, 2.22, 20.58], [-6.04, 8.75, 20.62], [-2.58, 3.71, 21.39], [-4.31, 7.25, 21.43], [-5.71, 5.29, 21.87], [-4.77, 1.28, 22.29], [-0.7, 8.67, 22.47], [-0.41, 6.31, 23.35], [-3.91, 8.3, 23.61], [-0.76, 1.87, 24.38], [-3.46, 5.03, 24.43], [-6.15, 8.2, 24.47], [-3.0, 1.77, 25.24], [-6.5, 3.76, 25.5], [-6.21, 1.39, 26.38], [-2.14, 8.78, 26.56], [-1.2, 4.77, 26.98], [-2.6, 2.82, 27.42], [-4.33, 6.35, 27.46], [-0.87, 1.32, 28.23], [-6.05, 7.85, 28.28], [-4.66, 9.81, 28.71], [-5.56, 3.82, 29.15], [-2.82, 6.35, 29.33], [-3.01, 8.75, 30.13], [-6.49, 6.94, 30.51], [-3.13, 1.88, 31.01], [-6.97, 0.25, 31.08], [-4.25, 6.93, 31.29], [-1.38, 3.07, 32.11], [-4.17, 0.62, 32.81], [-5.16, 2.5, 34.0], [-1.55, 6.27, 33.17], [-2.22, 9.74, 33.88], [-0.67, 1.65, 34.06], [-3.23, 3.88, 34.64], [-12.68, 8.62, 6.82], [-11.01, 7.13, 7.77], [-12.3, 5.11, 8.2], [-11.96, 0.87, 8.98], [-7.49, 8.39, 8.45], [-7.24, 6.11, 9.37], [-10.85, 8.13, 10.02], [-7.68, 1.9, 10.72], [-10.29, 5.04, 10.85], [-13.16, 8.01, 10.67], [-9.89, 1.78, 11.56], [-13.36, 3.76, 11.85], [-13.09, 1.39, 12.7], [-9.01, 8.78, 12.88], [-8.08, 4.77, 13.3], [-9.48, 2.82, 13.74], [-11.21, 6.35, 13.78], [-7.75, 1.32, 14.55], [-12.93, 7.85, 14.59], [-11.54, 9.81, 15.03], [-12.44, 3.75, 15.45], [-9.66, 6.43, 15.63], [-9.96, 8.79, 16.51], [-13.33, 6.8, 16.77], [-9.58, 3.16, 17.54], [0.0, 0.0, 17.58], [-11.09, 6.9, 17.63], [-7.34, 3.27, 18.4], [-10.71, 1.28, 18.66], [-11.0, 3.64, 19.54], [-8.23, 6.32, 19.72], [-9.13, 0.26, 20.14], [-7.73, 2.22, 20.58], [-12.91, 8.75, 20.62], [-9.46, 3.71, 21.39], [-11.19, 7.25, 21.43], [-12.59, 5.29, 21.87], [-11.65, 1.28, 22.29], [-7.58, 8.67, 22.47], [-7.28, 6.31, 23.35], [-10.79, 8.3, 23.61], [-7.64, 1.87, 24.38], [-10.33, 5.03, 24.43], [-13.03, 8.2, 24.47], [-9.87, 1.77, 25.24], [-13.38, 3.76, 25.5], [-13.09, 1.39, 26.38], [-9.01, 8.78, 26.56], [-8.08, 4.77, 26.98], [-9.48, 2.82, 27.42], [-11.21, 6.35, 27.46], [-7.75, 1.32, 28.23], [-12.93, 7.85, 28.28], [-11.54, 9.81, 28.71], [-12.58, 3.83, 29.14], [-9.64, 6.37, 29.27], [-9.87, 8.73, 30.09], [-13.26, 6.89, 30.53], [-9.91, 2.34, 30.87], [-0.07, 0.11, 31.11], [-10.99, 6.87, 31.29], [-8.01, 3.65, 31.58], [-10.5, 0.63, 32.65], [-11.71, 2.76, 32.53], [-8.31, 6.82, 33.59], [-8.5, 0.88, 34.03], [-8.38, 3.36, 33.94], [-10.66, 4.32, 34.1], [-10.77, 9.32, 46.94], [-11.14, 1.41, 46.18], [-9.02, 0.82, 45.46], [-11.15, 1.4, 43.89], [-9.04, 0.81, 43.1], [-10.71, 9.38, 42.35], [-9.05, 0.81, 40.79], [-10.72, 9.37, 40.04], [-11.09, 1.47, 39.28], [-10.75, 9.35, 37.68], [-11.1, 1.47, 37.01], [-9.02, 0.85, 36.31], [-8.26, 6.57, 46.94], [-8.66, 8.73, 46.18], [-6.55, 8.14, 45.46], [-8.67, 8.72, 43.89], [-6.56, 8.13, 43.1], [-8.2, 6.63, 42.35], [-6.57, 8.13, 40.79], [-8.2, 6.63, 40.05], [-8.61, 8.78, 39.29], [-8.21, 6.64, 37.7], [-8.62, 8.76, 37.01], [-6.5, 8.21, 36.11], [-9.5, 2.91, 46.94], [-9.9, 5.07, 46.18], [-7.78, 4.48, 45.46], [-9.91, 5.06, 43.89], [-7.8, 4.47, 43.1], [-9.44, 2.97, 42.35], [-7.81, 4.47, 40.79], [-9.46, 2.97, 40.05], [-9.84, 5.13, 39.28], [-9.47, 2.99, 37.69], [-9.82, 5.15, 37.02], [-7.75, 4.48, 36.23], [-4.51, 7.49, 46.94], [-4.91, 9.65, 46.18], [-2.8, 9.06, 45.46], [-4.92, 9.64, 43.89], [-2.82, 9.05, 43.1], [-4.45, 7.55, 42.35], [-2.83, 9.05, 40.79], [-4.47, 7.54, 40.03], [-4.85, 9.7, 39.27], [-4.53, 7.56, 37.68], [-4.87, 9.69, 36.98], [-2.76, 9.16, 36.16], [-5.75, 3.83, 46.94], [-6.15, 5.99, 46.18], [-4.04, 5.4, 45.46], [-6.16, 5.98, 43.89], [-4.05, 5.39, 43.1], [-5.69, 3.89, 42.35], [-4.05, 5.4, 40.79], [-5.68, 3.89, 40.04], [-6.1, 6.03, 39.24], [-5.7, 3.87, 37.68], [-6.13, 6.01, 36.92], [-4.02, 5.49, 36.23], [-6.99, 0.17, 46.94], [-7.39, 2.33, 46.18], [-5.27, 1.74, 45.46], [-7.4, 2.32, 43.89], [-5.29, 1.73, 43.1], [-6.93, 0.22, 42.35], [-5.3, 1.73, 40.79], [-6.94, 0.21, 40.05], [-7.34, 2.37, 39.34], [-6.95, 0.17, 37.68], [-7.36, 2.36, 37.12], [-5.29, 1.76, 36.27], [-0.76, 8.4, 46.94], [-1.13, 0.5, 46.18], [-12.8, 9.98, 45.46], [-1.14, 0.49, 43.89], [-12.82, 9.96, 43.1], [-0.7, 8.46, 42.35], [-12.83, 9.96, 40.79], [-0.72, 8.46, 40.03], [-1.08, 0.55, 39.31], [-0.73, 8.45, 37.66], [-1.08, 0.54, 37.08], [-12.76, 10.05, 36.18], [-2.0, 4.74, 46.94], [-2.4, 6.9, 46.18], [-0.29, 6.31, 45.46], [-2.41, 6.89, 43.89], [-0.31, 6.3, 43.1], [-1.94, 4.8, 42.35], [-0.3, 6.31, 40.78], [-1.94, 4.81, 40.03], [-2.36, 6.97, 39.24], [-1.92, 4.86, 37.69], [-2.4, 6.99, 36.95], [-0.24, 6.38, 36.17], [-3.24, 1.08, 46.94], [-3.64, 3.24, 46.18], [-1.53, 2.65, 45.46], [-3.65, 3.23, 43.89], [-1.54, 2.64, 43.1], [-3.18, 1.14, 42.35], [-1.55, 2.65, 40.79], [-3.19, 1.14, 40.04], [-3.57, 3.3, 39.28], [-3.19, 1.12, 37.66], [-3.54, 3.29, 37.03], [-1.42, 2.7, 36.13], [-12.01, 5.66, 46.94], [-12.41, 7.82, 46.18], [-10.29, 7.23, 45.46], [-12.42, 7.81, 43.89], [-10.31, 7.22, 43.1], [-11.95, 5.72, 42.35], [-10.32, 7.22, 40.79], [-11.95, 5.71, 40.02], [-12.37, 7.87, 39.26], [-11.96, 5.72, 37.64], [-12.38, 7.88, 36.96], [-10.28, 7.3, 36.2], [-13.25, 2.0, 46.94], [-13.65, 4.16, 46.18], [-11.53, 3.57, 45.46], [-13.66, 4.15, 43.89], [-11.55, 3.56, 43.1], [-13.19, 2.06, 42.35], [-11.56, 3.56, 40.79], [-13.2, 2.06, 40.06], [-13.59, 4.2, 39.26], [-13.21, 2.03, 37.71], [-13.6, 4.2, 36.97], [-11.48, 3.59, 36.21]], "relaxed_positions_A": [[-5.8, 8.62, 6.82], [-4.13, 7.13, 7.77], [-5.42, 5.11, 8.2], [-5.09, 0.87, 8.98], [-0.61, 8.39, 8.45], [-0.36, 6.11, 9.37], [-3.97, 8.13, 10.02], [-0.8, 1.9, 10.72], [-3.41, 5.04, 10.85], [-6.28, 8.01, 10.67], [-3.02, 1.78, 11.56], [-6.48, 3.76, 11.85], [-6.21, 1.39, 12.7], [-2.14, 8.78, 12.88], [-1.2, 4.77, 13.3], [-2.6, 2.82, 13.74], [-4.33, 6.35, 13.78], [-0.87, 1.32, 14.55], [-6.05, 7.85, 14.59], [-4.66, 9.81, 15.03], [-5.56, 3.75, 15.45], [-2.79, 6.43, 15.63], [-3.08, 8.79, 16.51], [-6.45, 6.8, 16.77], [-2.7, 3.16, 17.54], [-6.88, 0.0, 17.58], [-4.21, 6.9, 17.63], [-0.46, 3.27, 18.4], [-3.83, 1.28, 18.66], [-4.12, 3.64, 19.54], [-1.35, 6.32, 19.72], [-2.25, 0.26, 20.14], [-0.86, 2.22, 20.58], [-6.04, 8.75, 20.62], [-2.58, 3.71, 21.39], [-4.31, 7.25, 21.43], [-5.71, 5.29, 21.87], [-4.77, 1.28, 22.29], [-0.7, 8.67, 22.47], [-0.41, 6.31, 23.35], [-3.91, 8.3, 23.61], [-0.76, 1.87, 24.38], [-3.46, 5.03, 24.43], [-6.15, 8.2, 24.47], [-3.0, 1.77, 25.24], [-6.5, 3.76, 25.5], [-6.21, 1.39, 26.38], [-2.14, 8.78, 26.56], [-1.2, 4.77, 26.98], [-2.6, 2.82, 27.42], [-4.33, 6.35, 27.46], [-0.87, 1.32, 28.23], [-6.05, 7.85, 28.28], [-4.66, 9.81, 28.71], [-5.54, 3.81, 29.17], [-2.82, 6.34, 29.33], [-3.06, 8.75, 30.18], [-6.51, 6.9, 30.51], [-3.1, 1.87, 30.99], [-6.91, 0.2, 31.11], [-4.26, 6.9, 31.3], [-1.27, 3.11, 32.02], [-4.12, 0.64, 32.81], [-5.13, 2.51, 34.0], [-1.53, 6.28, 33.17], [-2.18, 9.78, 33.91], [-0.66, 1.75, 34.03], [-3.24, 3.94, 34.65], [-12.68, 8.62, 6.82], [-11.01, 7.13, 7.77], [-12.3, 5.11, 8.2], [-11.96, 0.87, 8.98], [-7.49, 8.39, 8.45], [-7.24, 6.11, 9.37], [-10.85, 8.13, 10.02], [-7.68, 1.9, 10.72], [-10.29, 5.04, 10.85], [-13.16, 8.01, 10.67], [-9.89, 1.78, 11.56], [-13.36, 3.76, 11.85], [-13.09, 1.39, 12.7], [-9.01, 8.78, 12.88], [-8.08, 4.77, 13.3], [-9.48, 2.82, 13.74], [-11.21, 6.35, 13.78], [-7.75, 1.32, 14.55], [-12.93, 7.85, 14.59], [-11.54, 9.81, 15.03], [-12.44, 3.75, 15.45], [-9.66, 6.43, 15.63], [-9.96, 8.79, 16.51], [-13.33, 6.8, 16.77], [-9.58, 3.16, 17.54], [0.0, 0.0, 17.58], [-11.09, 6.9, 17.63], [-7.34, 3.27, 18.4], [-10.71, 1.28, 18.66], [-11.0, 3.64, 19.54], [-8.23, 6.32, 19.72], [-9.13, 0.26, 20.14], [-7.73, 2.22, 20.58], [-12.91, 8.75, 20.62], [-9.46, 3.71, 21.39], [-11.19, 7.25, 21.43], [-12.59, 5.29, 21.87], [-11.65, 1.28, 22.29], [-7.58, 8.67, 22.47], [-7.28, 6.31, 23.35], [-10.79, 8.3, 23.61], [-7.64, 1.87, 24.38], [-10.33, 5.03, 24.43], [-13.03, 8.2, 24.47], [-9.87, 1.77, 25.24], [-13.38, 3.76, 25.5], [-13.09, 1.39, 26.38], [-9.01, 8.78, 26.56], [-8.08, 4.77, 26.98], [-9.48, 2.82, 27.42], [-11.21, 6.35, 27.46], [-7.75, 1.32, 28.23], [-12.93, 7.85, 28.28], [-11.54, 9.81, 28.71], [-12.59, 3.84, 29.21], [-9.65, 6.36, 29.27], [-9.89, 8.72, 30.11], [-13.26, 6.9, 30.53], [-9.98, 2.14, 30.83], [-0.11, 0.12, 31.15], [-11.0, 6.88, 31.3], [-8.09, 3.53, 31.37], [-10.49, 0.59, 32.76], [-11.7, 2.7, 32.54], [-8.23, 6.77, 33.69], [-8.45, 0.93, 34.03], [-8.26, 3.39, 33.77], [-10.6, 4.27, 34.06], [-10.84, 9.29, 46.97], [-11.2, 1.39, 46.21], [-9.09, 0.8, 45.49], [-11.21, 1.38, 43.92], [-9.11, 0.79, 43.13], [-10.77, 9.35, 42.38], [-9.08, 0.81, 40.81], [-10.75, 9.37, 40.06], [-11.11, 1.47, 39.29], [-10.73, 9.39, 37.68], [-11.08, 1.5, 37.03], [-8.99, 0.91, 36.33], [-8.33, 6.55, 46.97], [-8.72, 8.71, 46.21], [-6.61, 8.12, 45.49], [-8.74, 8.7, 43.92], [-6.63, 8.11, 43.13], [-8.26, 6.61, 42.38], [-6.6, 8.13, 40.83], [-8.23, 6.64, 40.07], [-8.64, 8.79, 39.28], [-8.2, 6.68, 37.71], [-8.6, 8.81, 37.01], [-6.46, 8.28, 36.14], [-9.56, 2.89, 46.97], [-9.96, 5.05, 46.21], [-7.85, 4.46, 45.49], [-9.98, 5.04, 43.92], [-7.87, 4.45, 43.13], [-9.5, 2.95, 42.38], [-7.83, 4.48, 40.82], [-9.48, 2.99, 40.08], [-9.87, 5.14, 39.28], [-9.46, 3.03, 37.72], [-9.82, 5.19, 37.03], [-7.73, 4.53, 36.3], [-4.58, 7.46, 46.97], [-4.97, 9.62, 46.21], [-2.86, 9.04, 45.49], [-4.99, 9.62, 43.92], [-2.88, 9.02, 43.13], [-4.52, 7.52, 42.38], [-2.85, 9.06, 40.81], [-4.49, 7.55, 40.05], [-4.88, 9.72, 39.27], [-4.5, 7.61, 37.69], [-4.84, 9.76, 37.0], [-2.74, 9.2, 36.19], [-5.82, 3.8, 46.97], [-6.21, 5.96, 46.21], [-4.1, 5.38, 45.49], [-6.23, 5.96, 43.92], [-4.12, 5.36, 43.13], [-5.75, 3.86, 42.38], [-4.07, 5.41, 40.82], [-5.7, 3.91, 40.06], [-6.13, 6.05, 39.25], [-5.67, 3.93, 37.71], [-6.11, 6.07, 36.95], [-4.02, 5.54, 36.22], [-7.05, 0.14, 46.97], [-7.45, 2.3, 46.21], [-5.34, 1.71, 45.49], [-7.47, 2.29, 43.92], [-5.36, 1.7, 43.13], [-6.99, 0.2, 42.38], [-5.32, 1.73, 40.81], [-6.97, 0.21, 40.06], [-7.36, 2.38, 39.34], [-6.94, 0.23, 37.68], [-7.33, 2.42, 37.12], [-5.27, 1.81, 36.28], [-0.83, 8.38, 46.97], [-1.19, 0.47, 46.21], [-12.87, 9.95, 45.49], [-1.21, 0.46, 43.92], [-12.89, 9.94, 43.13], [-0.77, 8.44, 42.38], [-12.86, 9.96, 40.82], [-0.74, 8.47, 40.05], [-1.09, 0.57, 39.3], [-0.71, 8.49, 37.66], [-1.04, 0.59, 37.06], [-12.74, 10.1, 36.19], [-2.07, 4.72, 46.97], [-2.46, 6.88, 46.21], [-0.35, 6.29, 45.49], [-2.48, 6.87, 43.92], [-0.37, 6.28, 43.13], [-2.01, 4.78, 42.38], [-0.32, 6.32, 40.82], [-1.95, 4.83, 40.05], [-2.38, 6.98, 39.24], [-1.91, 4.89, 37.69], [-2.38, 7.02, 36.95], [-0.23, 6.4, 36.19], [-3.31, 1.06, 46.97], [-3.7, 3.22, 46.21], [-1.59, 2.63, 45.49], [-3.72, 3.21, 43.92], [-1.61, 2.62, 43.13], [-3.24, 1.12, 42.38], [-1.57, 2.66, 40.81], [-3.21, 1.16, 40.04], [-3.59, 3.33, 39.27], [-3.16, 1.18, 37.66], [-3.53, 3.35, 37.01], [-1.41, 2.74, 36.14], [-12.07, 5.63, 46.97], [-12.47, 7.79, 46.21], [-10.36, 7.21, 45.49], [-12.49, 7.79, 43.92], [-10.38, 7.19, 43.13], [-12.01, 5.69, 42.38], [-10.35, 7.22, 40.82], [-11.98, 5.73, 40.03], [-12.39, 7.88, 39.26], [-11.95, 5.76, 37.64], [-12.37, 7.92, 36.99], [-10.27, 7.34, 36.21], [-13.31, 1.97, 46.97], [-13.71, 4.13, 46.21], [-11.6, 3.54, 45.49], [-13.72, 4.12, 43.92], [-11.62, 3.53, 43.13], [-13.25, 2.03, 42.38], [-11.58, 3.57, 40.82], [-13.21, 2.06, 40.09], [-13.61, 4.21, 39.25], [-13.19, 2.08, 37.72], [-13.57, 4.24, 36.97], [-11.45, 3.62, 36.22]], "largest_force_eV_per_A": 0.058}, "notes_on_the_results": {"warnings": ["Ba₃As₁₄'s bare levels, and so the dipole, are those of its partly filled plane, and may be far from a real surface's. So may the line-up, where the crystals hardly bond.", "The joined cell has rearranged, moving an atom of As in Ba₃As₁₄ by 1.7 Å, and another search could end elsewhere.", "The crystals have begun to react or mix, and the values include that. These atoms have lost at least half of their shortest bonds to their own crystal, and are bonded to the other: 1 As of Ba₃As₁₄ (from As to Si)."]}, "run_times": ["structure search with the learned potential PET-MAD and D3 (268 atoms): 889 s on 16 vCPUs (AMD EPYC).", "r²SCAN+rVV10 potentials and edges of a bulk crystal in our DFT code (34 atoms): 16 s on 16 vCPUs (AMD EPYC).", "HSE06 band edges of a bulk crystal in our DFT code (34 atoms): 66 s on 60 vCPUs (Intel Xeon).", "r²SCAN+rVV10 relaxation of a slab in our DFT code, 3 runs (132 to 268 atoms): 140 to 2,168 s each on 16 vCPUs (AMD EPYC).", "r²SCAN+rVV10 single point of a slab in our DFT code (268 atoms): 454 s on 60 vCPUs (AMD EPYC).", "r²SCAN+rVV10 single point of a slab in our DFT code, 2 runs (132 to 136 atoms): 55 to 320 s each on 16 vCPUs (AMD EPYC)."]}